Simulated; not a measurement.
{"formula": "Sr3Ir2H12", "space_group": "P-3m1", "property": "orbital make-up of the electronic states", "method": {"name": "r²SCAN, with Löwdin's projections of the states", "program": "our DFT code", "known_error": "In our tests on 61 crystals, our DFT code and VASP agreed within 0.05 eV on a centre and 1 point on a share nine times in ten, but another choice of orbitals often changes a share by 10 to 60% of itself, and typically moves a centre by 0.1 eV, or by 0.3 for an early metal's d and 0.7 for a metal's p."}, "notes": ["Our DFT code projects the states on free atoms' orbitals, made orthogonal by Löwdin's method, and our own script averages over energy, so counts and shares are approximate.", "A shell's centre is the mean energy of the middle 80% of its filled states, over all its element's atoms, and its marks are the means around their 10% and 90% points. Its count includes its share of the bonds, so a formally empty shell has one too.", "Energies are from the valence-band top, and states are counted down to −12 eV. A shell may have gaps between its marks, so its centre is a mean and needn't be a level. Weight in a distant band can pull a mark far out, and the centre too.", "The shares of the highest filled and the lowest empty state are means over any states that are degenerate with them. Those within 0.3 eV can differ, since a flatter band nearby can outweigh that state.", "The rest of the states lies in shells that aren't named, such as most elements' outer s, or in no orbital, as between the atoms. Most metals' empty p shells aren't projected on, so their neighbours' counts and shares take in part of that weight.", "The empty d shell of Sr is projected on for the shares, and not for the counts.", "The d shell of Sr is wide enough to take in part of the neighbours' states, so its weight in the filled states can be too high.", "These states are calculated without spin–orbit coupling, which would split Ir 5d.", "The remaining notes are on the crystal's structure and ground state.", "The gap in r²SCAN is typically 20 to 30% too narrow, by our tests.", "With spin–orbit coupling a gap in r²SCAN is usually too narrow, so it needn't be nearer the real one than the gap without."], "values": {"filled_shells": {"Ir 5d": {"electrons_per_atom": 8.2, "centre_eV": -1.11, "lower_mark_eV": -4.1, "upper_mark_eV": -0.1}, "H 1s": {"electrons_per_atom": 1.3, "centre_eV": -2.22, "lower_mark_eV": -5.0, "upper_mark_eV": -0.6}}, "shares_within_0.3_eV_of_the_valence_band_top_percent": {"Ir 5d": 89, "H 1s": 5, "Sr 4d": 4, "the rest": 2}, "shares_within_0.3_eV_of_the_conduction_band_bottom_percent": {"Sr 4d": 50, "Ir 5d": 30, "H 1s": 14, "the rest": 6}, "shares_of_the_highest_filled_state_percent": {"Ir 5d": 81, "H 1s": 15, "Sr 4d": 2, "the rest": 1}, "shares_of_the_lowest_empty_state_percent": {"Sr 4d": 49, "Ir 5d": 33, "H 1s": 14, "the rest": 4}}, "structure": {"cell": {"a": 5.191, "c": 8.509}, "sites": [["Sr", "1a", 0, 0, 0], ["Sr", "2d", "1/3", "2/3", 0.3609], ["Ir", "2d", "1/3", "2/3", 0.7528], ["H", "6i", 0.1798, 0.8202, 0.641], ["H", "6i", 0.4809, 0.5191, 0.87]], "relaxed_in": "r²SCAN", "starting_structure": "a guess, made by putting other elements into another crystal's structure, and relaxing or resizing it with learned potentials"}, "ground_state": {"method": "r²SCAN", "program": "our DFT code", "energy_above_hull_meV_per_atom": 0, "magnetic_order": "none"}, "run_times": {"this_property": ["Our DFT code, r²SCAN single point with density of states, 2 runs (17 atoms, 108 k-points, 1,183-point k-mesh for the density of states): 7 to 12 s each on 16 vCPUs (AMD EPYC).", "Of these, the runs added for the analysis of the shells (methods run: r²SCAN) used 3.2 vCPU-minutes.", "Of these, the runs added for the analysis of the band edges (methods run: r²SCAN) used 1.9 vCPU-minutes.", "A calculation may also rest on runs that weren't added for it."]}}